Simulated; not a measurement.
{"title": "Ordered monolayers of R–COOH (R = dodecyl) on bare β-Ga₂O₃(010), rebuilt into ridges", "method": "Plane-wave PAW DFT in VASP 6.6.1, at 0 K with no vibrations. rev-vdW-DF2 relaxed the structures, and r²SCAN+rVV10, optB88-vdW and BEEF-vdW are single points on those. The three vdW-DFs use VASP's recommended PAW datasets at 500 eV, and r²SCAN+rVV10 harder ones at 600 eV. The single points have real-space projectors, a dipole correction and on a metal a finer mesh of k-points than the relaxations. Smearing is Gaussian, of 0.15 eV on a metal and otherwise 0.03, and energies are extrapolated to none. At each density, rigid molecules with extended chains were packed from random starts, the learned potential PET-MAD-S with D3 relaxed and varied the best of those, and DFT relaxed the lowest few. The free molecule is the lowest of up to four conformers, with its chain extended. A second search on the potential began from the lowest arrangements of the heads and their protons that it had found with ethyl tails.", "known_errors": "This kind of calculation missed our marks against measured monolayers, each of which was compared at its measured density, or else at the one with the lowest energy per molecule. For 33 layers the change of work function was off by 0.5 to 0.6 eV (69 to 87%, by the functional), mostly too negative, which is about as poor as guessing one value. Only 8 of those were measured from a clean face, and there rev-vdW-DF2 was off by 0.4 eV (56%). The tilts of 22 were off by 23° (109%), mostly too large. The thicknesses of 13 were off by 18%, and the densities of 18 by 19%, both mostly too small. The energies are unchecked. A second, harder search of 55 random layers found a packing over 0.1 eV lower for 3 of them, by up to 0.3 eV (16%). It moved their changes of work function, which depend strongly on the packing, by about 0.14 eV (12%) on average, and by up to 1.6 eV. Finer k-points moved 16 layers' energies by at most 0.02 eV (0.3% on average). The layer is a perfect crystal with at most three molecules in its cell, on a perfect face. So small a cell can space the heads unevenly, which overstates a layer's crowding. A real layer has disordered chains, domains and pinholes, and may rebuild the face, as thiolates do on Cu, Ag and Au by binding adatoms. The search started from the stated form of the head, with acidic protons free to move, so another form may be lower. No barrier to forming the layer, or to its falling apart, was calculated. The energies leave out the entropy that a gas loses on binding, and any solvent, so they don't by themselves say which density forms. ", "face": {"name": "bare β-Ga₂O₃(010), rebuilt into ridges", "made": "The slab was cut from the bulk crystal, with 6 planes, of which the lowest 2 are held. Its back is bare and relaxed. A wide search with a learned potential then found this form, in which a quarter of the top plane's Ga, each with two O, have moved on top of the rest, in rows, so that no Ga on that side has only three O. In rev-vdW-DF2, in our DFT code and a larger cell, it's 0.9 eV per nm² lower than the relaxed cut. It keeps the lattice constants of r²SCAN+rVV10, and was relaxed again in each layer's own cell.", "caveat": "A layer may bind the face as it was cut so much more strongly as to undo this form, which the search didn't try."}, "molecule": {"formula": "C₁₃H₂₆O₂", "smiles": "OC(=O)CCCCCCCCCCCC", "R": "dodecyl"}, "equation": "R–COOH → RCOO* + H*", "notation": "* marks what is on the face, and a negative energy is downhill from the clean face and the gas. The H* is on one of the face's anions. A tilt is from the face's normal, and the thickness runs from the clean face's highest atom to each molecule's highest, both other than H, and is averaged over the cell's molecules. The change of work function is that of the vacuum level over the face, against that under the slab. It leaves out band bending.", "layers": [{"molecules_per_nm²": 4.37, "area_per_molecule_Å²": 22.9, "molecules_in_the_cell": 3, "k_points": "2×3", "energy_of_the_equation_per_molecule_eV": {"rev-vdW-DF2": -2.77, "r²SCAN+rVV10": -3.08, "optB88-vdW": -3.31, "BEEF-vdW": -2.3}, "energy_per_area_in_rev-vdW-DF2_eV_per_nm²": -12.1, "change_of_work_function_eV": {"rev-vdW-DF2": -2.27, "r²SCAN+rVV10": -2.33, "optB88-vdW": -2.27, "BEEF-vdW": -2.23}, "tilt_of_each_tail_degrees": [35, 37, 38], "thickness_Å": 13.2, "gauche_bonds_within_the_cell's_tails": 0, "each_molecule's_bonds_to_the_face_Å": ["O–Ga 1.98, O–Ga 2.04", "O–Ga 2.02, O–Ga 2.04", "O–Ga 1.97, O–Ga 2.13"], "packings_relaxed_with_the_potential": 480, "DFT's_other_packings_above_it_eV_per_molecule": [0.01, 0.05, 0.17]}, {"molecules_per_nm²": 2.91, "area_per_molecule_Å²": 34.4, "molecules_in_the_cell": 2, "k_points": "2×3", "energy_of_the_equation_per_molecule_eV": {"rev-vdW-DF2": -3.02, "r²SCAN+rVV10": -3.37, "optB88-vdW": -3.56, "BEEF-vdW": -2.56}, "energy_per_area_in_rev-vdW-DF2_eV_per_nm²": -8.8, "change_of_work_function_eV": {"rev-vdW-DF2": -2.16, "r²SCAN+rVV10": -2.22, "optB88-vdW": -2.16, "BEEF-vdW": -2.12}, "tilt_of_each_tail_degrees": [59, 59], "thickness_Å": 8.5, "gauche_bonds_within_the_cell's_tails": 0, "each_molecule's_bonds_to_the_face_Å": ["O–Ga 1.95", "O–Ga 1.96, O–Ga 2.02"], "packings_relaxed_with_the_potential": 480, "DFT's_other_packings_above_it_eV_per_molecule": [0.01, 0.15]}, {"molecules_per_nm²": 1.46, "area_per_molecule_Å²": 68.7, "molecules_in_the_cell": 1, "k_points": "2×3", "energy_of_the_equation_per_molecule_eV": {"rev-vdW-DF2": -3.2, "r²SCAN+rVV10": -3.67, "optB88-vdW": -3.7, "BEEF-vdW": -2.61}, "energy_per_area_in_rev-vdW-DF2_eV_per_nm²": -4.7, "change_of_work_function_eV": {"rev-vdW-DF2": -1.2, "r²SCAN+rVV10": -1.23, "optB88-vdW": -1.2, "BEEF-vdW": -1.18}, "tilt_of_each_tail_degrees": [77], "thickness_Å": 4.3, "gauche_bonds_within_the_cell's_tails": 0, "each_molecule's_bonds_to_the_face_Å": ["O–Ga 2.01, O–Ga 2.02"], "packings_relaxed_with_the_potential": 240, "DFT's_other_packings_above_it_eV_per_molecule": [0.08, 0.31], "notes_on_the_results": {"doubts": ["One of the face's Ga has moved by 1.0 Å under the layer, and the values include that change of the face."]}}], "between_the_densities": {"molecules_per_nm²_with_the_lowest_energy_per_molecule": {"rev-vdW-DF2": 1.46, "r²SCAN+rVV10": 1.46, "optB88-vdW": 1.46, "BEEF-vdW": 1.46}, "one_density_is_within_0.05_eV_of_the_lowest_in_every_method": true, "energy_of_each_added_molecule_eV": {"from 1.46 to 2.91 per nm²": {"rev-vdW-DF2": -2.8, "r²SCAN+rVV10": -3.1, "optB88-vdW": -3.4, "BEEF-vdW": -2.5}, "from 2.91 to 4.37 per nm²": {"rev-vdW-DF2": -2.3, "r²SCAN+rVV10": -2.5, "optB88-vdW": -2.8, "BEEF-vdW": -1.8}}, "note": "An added molecule's energy is a small difference between two layers, which magnifies their errors several times."}, "structure_of_one_layer": {"molecules_per_nm²": 4.37, "cell_Å": [[2.884, 11.854, 0.0], [-5.797, 0.0, 0.0], [0.0, 0.0, 48.0]], "atoms_Å": ["Ga -2.88 7.38 1.37 held", "Ga -0.05 4.48 1.37 held", "Ga 1.46 10.06 1.40 held", "Ga -4.38 1.80 1.40 held", "O -1.26 7.88 1.00 held", "O -1.66 3.98 1.00 held", "O 1.37 8.22 1.04 held", "O -4.30 3.64 1.04 held", "O -4.34 0.07 1.01 held", "O 1.42 11.79 1.01 held", "Ga -1.46 0.98 2.49 held", "Ga -1.47 10.88 2.49 held", "Ga -2.79 4.06 2.47 held", "Ga -0.13 7.80 2.47 held", "O 0.07 2.01 2.72 held", "O -2.99 9.85 2.72 held", "O -2.98 2.07 2.68 held", "O 0.05 9.79 2.68 held", "O 0.10 5.85 2.57 held", "O -3.03 6.01 2.57 held", "Ga -2.93 6.94 4.21", "Ga 0.03 4.94 4.23", "Ga 1.55 9.96 4.27", "Ga -4.48 1.90 4.23", "O -1.28 7.75 4.11", "O -1.60 4.09 4.10", "O 1.30 7.95 4.16", "O -4.20 3.90 4.15", "O -1.44 11.83 4.16", "O -1.49 0.04 4.13", "Ga -1.48 1.06 5.68", "Ga -1.44 10.80 5.75", "Ga -2.73 4.05 5.63", "Ga -0.14 7.82 5.68", "O 0.07 2.06 5.71", "O -3.06 2.12 5.69", "O 0.13 9.77 5.66", "O 0.01 5.87 5.82", "O -3.02 5.94 5.76", "Ga -2.94 6.97 7.30", "Ga -0.14 4.93 7.43", "Ga 1.60 9.98 7.29", "Ga -4.46 1.90 7.14", "O -1.38 7.91 7.17", "O -1.73 3.95 7.29", "O -1.44 11.89 7.25", "Ga -2.91 3.67 8.85", "Ga -2.82 0.03 8.54", "Ga -1.45 5.95 10.29", "Ga -0.23 8.14 8.74", "O -4.45 3.79 7.53", "O -0.11 6.10 8.87", "O -3.08 5.85 8.84", "O 1.32 8.01 7.33", "O -3.03 9.86 5.76", "O -1.47 0.06 7.20", "O -3.38 1.82 8.79", "O -1.40 3.97 10.09", "O 0.07 9.98 8.53", "O -1.67 7.90 10.06", "O -2.83 5.55 11.64", "C -3.69 4.61 11.59", "O -4.03 3.95 10.54", "C -4.36 4.21 12.88", "C -4.10 5.14 14.06", "C -5.13 4.97 15.18", "C -5.03 6.03 16.27", "C -6.17 5.94 17.28", "C -6.17 7.04 18.34", "C -7.36 6.93 19.30", "C -7.40 8.01 20.38", "C -8.58 7.85 21.33", "C -8.64 8.91 22.42", "C -9.86 8.77 23.34", "C -9.91 9.83 24.44", "H -5.44 4.13 12.67", "H -4.03 3.17 13.10", "H -3.08 4.99 14.45", "H -4.14 6.18 13.70", "H -5.05 3.96 15.63", "H -6.14 5.02 14.73", "H -5.03 7.04 15.80", "H -4.06 5.95 16.79", "H -7.14 5.98 16.73", "H -6.15 4.95 17.77", "H -6.18 8.03 17.85", "H -5.22 7.00 18.92", "H -7.34 5.93 19.78", "H -8.30 6.96 18.71", "H -6.45 7.98 20.96", "H -7.43 9.01 19.90", "H -8.55 6.85 21.79", "H -9.52 7.88 20.74", "H -7.72 8.87 23.03", "H -8.65 9.92 21.96", "H -10.78 8.82 22.73", "H -9.85 7.76 23.79", "H -10.80 9.71 25.08", "H -9.92 10.84 24.02", "H -9.02 9.76 25.10", "O -7.19 -0.03 9.96", "C -6.21 -0.86 9.91", "O -5.96 -1.70 8.98", "C -5.23 -0.84 11.07", "C -5.37 0.34 12.04", "C -6.52 0.18 13.03", "C -6.65 1.34 14.02", "C -7.76 1.12 15.05", "C -7.84 2.21 16.12", "C -8.97 1.99 17.12", "C -9.04 3.07 18.20", "C -10.20 2.88 19.18", "C -10.28 3.96 20.26", "C -11.46 3.78 21.21", "C -11.51 4.84 22.31", "H -5.37 -1.80 11.61", "H -4.22 -0.91 10.65", "H -4.42 0.43 12.61", "H -5.47 1.28 11.47", "H -6.39 -0.76 13.59", "H -7.47 0.08 12.47", "H -6.84 2.28 13.47", "H -5.68 1.48 14.55", "H -8.73 1.04 14.53", "H -7.61 0.14 15.55", "H -7.98 3.20 15.62", "H -6.88 2.27 16.66", "H -8.85 1.00 17.60", "H -9.94 1.94 16.58", "H -8.09 3.09 18.76", "H -9.13 4.06 17.72", "H -10.12 1.88 19.65", "H -11.16 2.86 18.61", "H -9.34 3.96 20.84", "H -10.34 4.96 19.78", "H -12.40 3.81 20.62", "H -11.42 2.77 21.66", "H -12.38 4.70 22.97", "H -11.57 5.85 21.89", "H -10.60 4.79 22.94", "O -0.15 6.48 11.68", "C 0.46 7.61 11.56", "O 0.99 8.06 10.48", "C 0.50 8.49 12.79", "C -0.76 8.34 13.65", "C -0.86 9.39 14.75", "C -2.10 9.23 15.63", "C -2.21 10.31 16.71", "C -3.42 10.14 17.63", "C -3.51 11.22 18.71", "C -4.69 11.04 19.66", "C -4.76 12.12 20.74", "C -5.93 11.95 21.70", "C -5.99 13.03 22.78", "C -7.16 12.84 23.76", "H 1.40 8.25 13.38", "H 0.63 9.53 12.44", "H -1.65 8.41 12.98", "H -0.80 7.33 14.08", "H -0.86 10.41 14.30", "H 0.05 9.35 15.39", "H -2.09 8.23 16.10", "H -3.01 9.26 14.99", "H -1.29 10.31 17.32", "H -2.26 11.31 16.23", "H -3.37 9.14 18.11", "H -4.35 10.14 17.03", "H -3.57 12.21 18.22", "H -2.57 11.22 19.29", "H -5.64 11.04 19.08", "H -4.63 10.04 20.14", "H -4.82 13.12 20.26", "H -3.81 12.12 21.31", "H -6.88 11.96 21.13", "H -5.88 10.96 22.18", "H -5.04 13.04 23.34", "H -6.07 14.03 22.30", "H -7.19 13.63 24.52", "H -7.07 11.87 24.28", "H -8.12 12.84 23.23", "H -3.99 6.01 9.22", "H -0.50 3.60 9.94", "H -2.52 8.36 9.86"]}, "run_times": ["rev-vdW-DF2 relaxation of a molecule in VASP, with the learned potential PET-MAD-S choosing the steps, 2 runs (41 atoms): 335 to 336 s each on 32 vCPUs (AMD EPYC).", "single points of a molecule in VASP, in rev-vdW-DF2, optB88-vdW, BEEF-vdW (41 atoms): 373 s on 32 vCPUs (AMD EPYC).", "single points of a molecule in VASP, in r²SCAN+rVV10 (41 atoms): 443 s on 32 vCPUs (AMD EPYC).", "search over packings with the learned potential PET-MAD-S and D3, 36 runs (82 to 183 atoms): 632 to 3,493 s each on 32 vCPUs (AMD EPYC, Intel Xeon).", "rev-vdW-DF2 relaxation in VASP, with the learned potential PET-MAD-S choosing the steps, 14 runs (60 to 183 atoms): 608 to 1,582 s each on 32 vCPUs (AMD EPYC, Intel Xeon).", "single points in VASP, in rev-vdW-DF2, optB88-vdW, BEEF-vdW, 4 runs (60 to 183 atoms): 947 to 2,592 s each on 32 vCPUs (AMD EPYC, Intel Xeon).", "single points in VASP, in r²SCAN+rVV10, 4 runs (60 to 183 atoms): 2,200 to 4,049 s each on 32 vCPUs (AMD EPYC, Intel Xeon).", "single points in VASP, in rev-vdW-DF2, with spin, 3 runs (101 to 183 atoms): 770 to 1,095 s each on 32 vCPUs (AMD EPYC, Intel Xeon).", "search over packings with the learned potential PET-MAD-S and D3, 19 runs (71 to 101 atoms): 241 to 726 s each on 16 vCPUs (AMD EPYC, Intel Xeon)."]}